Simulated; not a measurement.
{"material": "amorphous Si₇₉La₂₁ oxynitride with 18% N", "family": "silicate, aluminate and oxynitride glasses", "design": {"Al": 0, "Mg": 0, "Sr": 0, "La": 21, "Y": 0, "Sc": 0, "Ta": 0, "Ti": 0, "nitrogen": 18}, "nominal_atomic_percent": {"Si": 28.85, "La": 7.67, "O": 52.06, "N": 11.43}, "method": "One small cell of this glass, which a learned potential quenched from the melt. r²SCAN in the DFT code relaxed the atoms without spin, in a cell whose volume the potential had set, and HSE06 was run on the result. A gap lies between a cell's highest filled and lowest empty levels at Γ, so tail and defect states count. The formation energy is from the elements' crystals and O₂ and N₂ molecules, with no correction. The quench is many orders of magnitude faster than any real melt's, and the glass has no hydrogen or pores, so a deposited film may be denser or lighter. This composition may crystallise, unmix or lose nitrogen when it is really melted.", "check_against_measurements": "None of these values has been checked against measurements.", "atoms_in_the_cell": {"La": 7, "N": 9, "O": 43, "Si": 23}, "shows_crystalline_order": false, "formation_energy_ev_per_atom": -2.723, "r2scan_gap_ev": 3.933, "hse06_gap_ev": 5.143, "relaxation": {"converged": true, "steps": 14, "energy_change_ev": -0.277, "largest_force_left_ev_per_angstrom": 0.052}, "structure_from_the_learned_potential": {"cubic_cell_side_angstrom": 10.532, "positions_angstrom": {"La": [[2.25, 10.061, 6.843], [5.781, 1.796, 8.037], [4.374, 6.333, 2.077], [0.721, 6.62, 5.714], [8.561, 8.996, 7.648], [4.401, 1.701, 1.609], [6.937, 5.813, 6.201]], "N": [[10.048, 10.402, 6.099], [0.217, 3.929, 1.166], [1.63, 8.895, 1.912], [5.394, 9.707, 8.159], [3.605, 5.189, 9.197], [0.707, 5.073, 9.131], [0.389, 10.312, 3.503], [8.601, 0.181, 9.491], [2.044, 6.056, 2.14]], "O": [[6.809, 8.232, 6.236], [9.747, 8.059, 5.003], [2.063, 2.903, 9.973], [6.421, 5.807, 0.101], [8.941, 5.603, 10.313], [9.284, 3.016, 9.713], [8.041, 4.154, 4.059], [10.241, 6.584, 2.011], [2.212, 7.117, 7.992], [4.94, 8.192, 3.223], [10.322, 7.476, 7.909], [7.913, 8.156, 10.265], [6.071, 3.039, 9.928], [3.283, 10.315, 3.58], [7.524, 6.564, 8.287], [2.763, 9.833, 8.897], [7.286, 10.172, 1.431], [5.712, 2.94, 3.669], [9.685, 2.618, 5.364], [0.188, 4.644, 3.861], [4.184, 7.845, 9.801], [0.67, 1.067, 0.953], [4.626, 10.524, 0.112], [5.743, 3.707, 6.25], [7.3, 3.844, 1.605], [10.475, 1.667, 7.917], [7.853, 1.7, 2.971], [5.789, 0.157, 3.512], [8.26, 9.865, 3.958], [1.461, 1.718, 5.825], [4.679, 7.168, 7.293], [4.794, 4.147, 1.352], [4.551, 9.375, 5.626], [3.673, 1.542, 6.962], [0.99, 7.505, 10.348], [5.115, 5.406, 4.328], [9.333, 5.224, 5.964], [2.177, 3.756, 7.359], [7.955, 1.932, 7.616], [1.977, 8.475, 4.847], [2.451, 2.526, 2.045], [3.413, 3.357, 5.004], [9.702, 9.459, 1.097]], "Si": [[4.957, 3.885, 4.833], [10.397, 1.497, 6.29], [10.015, 4.393, 10.179], [5.384, 8.644, 6.879], [0.416, 10.199, 1.761], [7.343, 0.159, 2.96], [0.573, 5.168, 2.314], [7.23, 3.174, 3.054], [9.484, 4.104, 4.826], [1.325, 2.602, 0.918], [4.262, 9.502, 9.445], [2.723, 2.658, 6.306], [3.741, 6.728, 8.635], [1.103, 7.336, 1.439], [6.147, 4.207, 0.475], [7.704, 6.549, 9.876], [9.048, 1.674, 8.792], [0.842, 6.775, 8.929], [4.7, 9.549, 3.992], [8.338, 9.696, 0.263], [1.882, 9.416, 3.53], [9.75, 9.643, 4.605], [2.249, 4.234, 8.969]]}}, "structure_relaxed_by_dft": {"cubic_cell_side_angstrom": 10.532, "positions_angstrom": {"La": [[2.481, 10.095, 6.69], [5.735, 1.827, 8.113], [4.195, 6.541, 1.476], [0.736, 6.625, 5.68], [8.633, 8.971, 7.63], [4.39, 1.811, 1.603], [7.0, 5.807, 6.168]], "N": [[10.111, 10.426, 6.097], [0.179, 3.884, 1.178], [1.654, 8.853, 1.842], [5.178, 9.772, 8.035], [3.576, 5.344, 9.438], [0.741, 4.988, 9.156], [0.446, 10.272, 3.472], [8.646, 0.124, 9.49], [1.988, 6.024, 2.033]], "O": [[6.837, 8.254, 6.296], [9.746, 8.099, 5.045], [2.195, 2.933, 10.153], [6.447, 5.815, 0.114], [8.976, 5.585, 10.276], [9.213, 2.986, 9.726], [8.073, 4.112, 4.088], [10.166, 6.559, 2.019], [2.171, 7.075, 7.983], [4.862, 8.15, 2.979], [10.271, 7.324, 7.864], [7.944, 8.135, 10.276], [5.942, 3.017, 10.1], [3.289, 10.259, 3.553], [7.499, 6.573, 8.308], [2.59, 9.892, 8.826], [7.274, 10.144, 1.405], [5.685, 2.994, 3.731], [9.712, 2.576, 5.349], [0.212, 4.632, 3.85], [4.079, 7.97, 9.789], [0.698, 1.046, 0.936], [4.491, 0.159, 10.518], [5.77, 3.679, 6.356], [7.286, 3.872, 1.661], [10.443, 1.728, 7.935], [7.766, 1.69, 2.932], [5.799, 0.069, 3.49], [8.323, 9.903, 3.931], [1.513, 1.818, 5.926], [4.663, 7.162, 7.334], [4.771, 4.295, 1.457], [4.587, 9.187, 5.49], [3.831, 1.512, 6.729], [0.848, 7.476, 10.315], [5.313, 5.475, 4.556], [9.4, 5.166, 5.976], [2.5, 3.672, 7.582], [7.894, 1.841, 7.654], [1.993, 8.377, 4.769], [2.402, 2.503, 2.193], [3.412, 3.563, 5.09], [9.695, 9.427, 1.162]], "Si": [[5.002, 3.96, 4.941], [10.456, 1.516, 6.324], [10.001, 4.334, 10.17], [5.37, 8.615, 6.851], [0.448, 10.178, 1.732], [7.339, 0.128, 2.941], [0.534, 5.159, 2.292], [7.193, 3.182, 3.103], [9.523, 4.067, 4.819], [1.332, 2.583, 1.015], [4.1, 9.63, 9.372], [2.829, 2.703, 6.342], [3.697, 6.79, 8.646], [1.013, 7.315, 1.405], [6.119, 4.244, 0.575], [7.73, 6.536, 9.878], [9.024, 1.64, 8.796], [0.802, 6.701, 8.908], [4.702, 9.432, 3.866], [8.362, 9.669, 0.27], [1.911, 9.34, 3.483], [9.804, 9.679, 4.604], [2.333, 4.247, 9.129]]}}, "run_times": ["a learned potential's quench at 7 K/ps in LAMMPS, 4 melts to a run, 4 runs (397 to 400 atoms): 2,753 to 5,199 s each on 4 vCPUs (AMD EPYC, Intel Xeon).", "a learned potential's quench of 6 small cells in LAMMPS (82 atoms): 166 s on 4 vCPUs (Intel Xeon).", "r²SCAN relaxation, 6 runs (80 to 82 atoms): 24 to 63 s each on 16 vCPUs (AMD EPYC, Intel Xeon).", "r²SCAN single point, 6 runs (80 to 82 atoms): 7 to 21 s each on 16 vCPUs (AMD EPYC, Intel Xeon).", "HSE06 single point, 6 runs (80 to 82 atoms): 15 to 36 s each on 16 vCPUs (AMD EPYC, Intel Xeon)."]}